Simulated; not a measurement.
{"formula": "Gd3IO8", "space_group": "Cmcm", "property": "band gap", "method": {"name": "HSE06, without phonons or spin–orbit coupling, but for the values that name the coupling", "program": "dft", "known_error": "In our tests on crystals other than halides to which it gave 4 to 6 eV, HSE06 missed 14 measured band gaps by 0.4 eV on average, nearly always too narrow, and 28 edges of absorption by as much, either way."}, "notes": ["That is with the moments along c, and is only an estimate, since a magnet's band edges may be other states in the two methods.", "The remaining notes are on the crystal's structure and ground state.", "r²SCAN can choose the wrong magnetic order, or give one to a crystal that really has none."], "caution": "The crystal's structure or ground state is in some doubt; see the notes after the results.", "structure": {"cell": {"a": 8.324, "b": 12.043, "c": 6.146}, "sites": [["Gd", "4c", 0, 0.1014, 0.25], ["Gd", "8g", 0.2208, 0.3917, 0.25], ["I", "4c", 0, 0.6829, 0.25], ["O", "4c", 0, 0.5291, 0.25], ["O", "4c", 0, 0.8391, 0.25], ["O", "8e", 0.1629, 0, 0], ["O", "8f", 0, 0.3103, 0.0536], ["O", "8g", 0.2268, 0.694, 0.25]], "relaxed_in": "r²SCAN", "starting_structure": "a guess, made by putting other elements into another crystal's structure, and relaxing or resizing it with learned potentials"}, "values": {"band_gap_eV": 4.08, "gap_type": "direct", "valence_top_at": "Γ", "conduction_bottom_at": "Γ", "least_direct_gap_eV": 4.08, "band_gap_with_spin_orbit_eV": 4.08}, "ground_state": {"method": "r²SCAN", "program": "dft", "energy_above_hull_meV_per_atom": 0, "band_gap_eV": 3.01, "band_gap_with_spin_orbit_eV": 3.01, "magnetic_order": "antiferromagnetic", "kind_of_order_is_decided_in_this_method": false}, "notes_on_the_results": {"notes": ["Spin–orbit coupling doesn't change the gap in r²SCAN on this structure, and so is taken not to change HSE06's.", "The remaining notes are on the crystal's structure and ground state.", "The magnetic order is undecided, since the lowest states are too close to rank with confidence.", "The gap depends on the order: in r²SCAN and on the same k-points, another state, with a net moment of 7.0 μB per formula unit, has a gap that is 0.08 eV narrower."]}, "run_times": {"this_property": ["HSE06 single point with band energies (24 atoms, 3×3×3 k-mesh, bands at 5 k-points, spin-polarised): 1.8 min on 16 vCPUs (Intel Xeon)."]}}